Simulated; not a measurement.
{"formula": "Cs5Au2Po", "space_group": "I4/mcm", "property": "plasma frequency and Fermi velocity", "method": {"name": "r²SCAN", "program": "The DFT code and BoltzTraP2 26.3.1", "known_error": "In our tests on 28 metals, its plasma frequencies missed the measured ones by 13% in the median and were mostly too high, most of all in the magnets Fe and FeSn, at 1.7 and 2.6 times the measured."}, "notes": ["BoltzTraP2 interpolated the bands from 1189 irreducible k-points. The sums over the Fermi surface are at 300 K, without spin–orbit coupling. The plasma frequency is Drude's, unscreened. All electrons are taken to have one mean free path λ, which isn't calculated. Correlations that make electrons heavier are left out.", "The remaining notes are on the crystal's structure and ground state.", "Nearly all the compounds of Po from which the hull is built are copies of like elements' compounds, so a missing competing phase is likelier than usual."], "structure": {"cell": {"a": 9.539, "c": 17.438}, "sites": [["Cs", "4c", 0, 0, 0], ["Cs", "16l", 0.1798, 0.6798, 0.1387], ["Au", "8h", 0.3931, 0.8931, 0], ["Po", "4a", 0, 0, 0.25]], "relaxed_in": "r²SCAN", "starting_structure": "a guess, made by putting other elements into another crystal's structure, with its cell estimated from like compounds, by learned potentials and a fit to DFT's volumes"}, "values": {"plasma_frequency_eV": 1.38, "rms_fermi_velocity_1e5_m_per_s": 2.34, "resistivity_times_mean_free_path_1e-16_ohm_m2": 69.3, "lowest_plasma_frequency_eV": 1.33, "highest_plasma_frequency_eV": 1.41, "resistivity_times_mean_free_path_along_best_axis_1e-16_ohm_m2": 62.7, "resistivity_times_mean_free_path_along_worst_axis_1e-16_ohm_m2": 87.9}, "ground_state": {"method": "r²SCAN", "program": "dft", "energy_above_hull_meV_per_atom": 4, "magnetic_order": "none"}, "notes_on_the_results": {"notes": ["The plasma frequency is 1.41 eV in the ab plane and 1.33 along c, with a root mean square of 1.38. On their own k-mesh, these sums have 0.66 states per eV and atom at the Fermi level.", "The resistivity times λ is 62.7 × 10⁻¹⁶ Ω m² in the ab plane and 87.9 along c, with a harmonic mean of 69.3."]}, "run_times": {"this_property": ["r²SCAN single point with band energies, 11 runs (16 atoms, 75 k-points): from 18 s (bands at 18 k-points) to 9.5 min (bands at 452 k-points) on 16 vCPUs, summing to 36 min.", "BoltzTraP2, band interpolation and Boltzmann transport, 6 runs (16 atoms, 5 bands): from 2 s (18 irreducible k-points) to 9 s (1,189 irreducible k-points) on 4 vCPUs (AMD EPYC), summing to 22 s.", "Together these used 9.8 vCPU-hours."]}}